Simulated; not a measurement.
{"series": "The dislocations of ZnS, each in its lowest form found", "what_changes": "the dislocation", "about": "These values are gathered from the members' own records, and the series may have further members that aren't given here. A pair of members is compared in the methods that have both. The methods disagree on it if two put it in opposite orders, each by more than any stated margin, and it's otherwise too close to tell if one is within that margin. Signs are counted likewise. A percentage is null where the mean size is within the margin. Agreement between methods doesn't show that they're right.", "quantities": [{"quantity": "the excess energy in that array, in eV for each Å of line", "methods_and_checks": ["Plane-wave PAW DFT, on periodic arrays of dislocations 1 to 4 nm apart. r²SCAN relaxed the structures, and the other methods are single points. This kind of calculation missed its check against measurements. Only 4 of 11 HSE06 level depths were within a factor of 1.5 (median error 61%), and those of partials in CdTe, ZnSe and GaN, which charge each other in these cells, were 680–850% too deep. r²SCAN matched 9 of 11 imaged forms, no better than guessing, missing AlN's edge and GaN's mixed core. Two spacings in CdTe were 1% and 11% too wide. Energies and bond lengths are unchecked."], "members": [{"member": "30° Shockley partial", "r²SCAN": 0.346, "HSE06": 0.332, "dielectric-dependent r²SCAN hybrid": 0.352}, {"member": "90° Shockley partial", "note": "A core is split or spread over 7 Å, so its parts lie nearer to the other dislocation than its middle does, and its energy depends on this cell more than a compact one's.", "r²SCAN": 0.587, "HSE06": 0.587, "dielectric-dependent r²SCAN hybrid": 0.606}, {"member": "perfect screw dislocation", "r²SCAN": 0.608, "HSE06": 0.588, "dielectric-dependent r²SCAN hybrid": 0.616}, {"member": "Frank partial of interstitial type", "r²SCAN": 1.055, "HSE06": 1.041, "dielectric-dependent r²SCAN hybrid": 1.088}, {"member": "Frank partial of vacancy type", "r²SCAN": 1.043, "HSE06": 1.031, "dielectric-dependent r²SCAN hybrid": 1.077}, {"member": "perfect 60° dislocation", "note": "A core is split or spread over 9 Å, so its parts lie nearer to the other dislocation than its middle does, and its energy depends on this cell more than a compact one's. ", "r²SCAN": 0.953, "HSE06": 0.944, "dielectric-dependent r²SCAN hybrid": 0.982}, {"member": "Lomer edge dislocation", "note": "So whatever happens over about 5 Å from a core may owe more to the cell than to a lone dislocation.", "r²SCAN": 1.174, "HSE06": 1.15, "dielectric-dependent r²SCAN hybrid": 1.207}], "agreement": {"margin": 0.005, "all methods": {"on_each_member's_sign": {"agree": 7, "disagree": 0}, "on_each_pair's_order": {"agree": 20, "disagree": 0, "too_close_to_tell": 1}}, "HSE06 against r²SCAN": {"on_each_member's_sign": {"agree": 7, "disagree": 0}, "on_each_pair's_order": {"agree": 20, "disagree": 0, "too_close_to_tell": 1}, "mean_difference": -0.0133, "mean_absolute_difference_as_percent_of_the_mean_size": 1.6, "mean_absolute_difference_in_changes_between_members_as_percent_of_their_mean_size": 2.5}, "dielectric-dependent r²SCAN hybrid against r²SCAN": {"on_each_member's_sign": {"agree": 7, "disagree": 0}, "on_each_pair's_order": {"agree": 21, "disagree": 0}, "mean_difference": 0.0231, "mean_absolute_difference_as_percent_of_the_mean_size": 2.8, "mean_absolute_difference_in_changes_between_members_as_percent_of_their_mean_size": 3.8}}}, {"quantity": "how far the array's Kohn–Sham gap lies below the crystal's, in eV", "methods_and_checks": ["Plane-wave PAW DFT, on periodic arrays of dislocations 1 to 4 nm apart. r²SCAN relaxed the structures, and the other methods are single points. This kind of calculation missed its check against measurements. Only 4 of 11 HSE06 level depths were within a factor of 1.5 (median error 61%), and those of partials in CdTe, ZnSe and GaN, which charge each other in these cells, were 680–850% too deep. r²SCAN matched 9 of 11 imaged forms, no better than guessing, missing AlN's edge and GaN's mixed core. Two spacings in CdTe were 1% and 11% too wide. Energies and bond lengths are unchecked."], "members": [{"member": "30° Shockley partial", "r²SCAN": 1.23, "HSE06": 1.29, "dielectric-dependent r²SCAN hybrid": 1.42}, {"member": "90° Shockley partial", "note": "A core is split or spread over 7 Å, so its parts lie nearer to the other dislocation than its middle does, and its energy depends on this cell more than a compact one's.", "r²SCAN": 2.19, "HSE06": 2.33, "dielectric-dependent r²SCAN hybrid": 2.42}, {"member": "perfect screw dislocation", "r²SCAN": 0.31, "HSE06": 0.32, "dielectric-dependent r²SCAN hybrid": 0.33}, {"member": "Frank partial of interstitial type", "r²SCAN": 0.98, "HSE06": 1.24, "dielectric-dependent r²SCAN hybrid": 1.25}, {"member": "Frank partial of vacancy type", "r²SCAN": 0.95, "HSE06": 1.22, "dielectric-dependent r²SCAN hybrid": 1.23}, {"member": "perfect 60° dislocation", "note": "A core is split or spread over 9 Å, so its parts lie nearer to the other dislocation than its middle does, and its energy depends on this cell more than a compact one's. ", "r²SCAN": 1.19, "HSE06": 1.25, "dielectric-dependent r²SCAN hybrid": 1.29}, {"member": "Lomer edge dislocation", "note": "So whatever happens over about 5 Å from a core may owe more to the cell than to a lone dislocation.", "r²SCAN": 1.69, "HSE06": 1.8, "dielectric-dependent r²SCAN hybrid": 1.87}], "agreement": {"margin": 0.03, "all methods": {"on_each_member's_sign": {"agree": 7, "disagree": 0}, "on_each_pair's_order": {"agree": 18, "disagree": 0, "too_close_to_tell": 3}}, "HSE06 against r²SCAN": {"on_each_member's_sign": {"agree": 7, "disagree": 0}, "on_each_pair's_order": {"agree": 18, "disagree": 0, "too_close_to_tell": 3}, "mean_difference": 0.13, "mean_absolute_difference_as_percent_of_the_mean_size": 10.7, "mean_absolute_difference_in_changes_between_members_as_percent_of_their_mean_size": 17.1}, "dielectric-dependent r²SCAN hybrid against r²SCAN": {"on_each_member's_sign": {"agree": 7, "disagree": 0}, "on_each_pair's_order": {"agree": 20, "disagree": 0, "too_close_to_tell": 1}, "mean_difference": 0.181, "mean_absolute_difference_as_percent_of_the_mean_size": 14.9, "mean_absolute_difference_in_changes_between_members_as_percent_of_their_mean_size": 15.9}}}]}